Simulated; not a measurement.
{"reaction": "SiH(CH3)3 + Cl → SiH(CH2)(CH3)2 + HCl", "what": "Abstraction in the gas: Cl takes H from C.", "about": "One reaction of two uncharged molecules in the gas. The first is a precursor for atomic layer or chemical vapour deposition, a fragment of one or the product of its earlier exchanges, and the other a co-reactant, etchant, by-product or radical that it may meet. Such reactions run where doses overlap, and are only analogues of those on a surface. The reaction was listed by rule, so the same pair may react faster in another way, and its molecules may never have been made. Each is taken as a monomer, though some, such as BH3 and many of Al's, dimerise. Formulas show which atoms are joined, and no multiple bonds.", "method": {"program": "PySCF 2.15.1, in Gaussian basis sets with density fitting. Elements beyond Kr have scalar-relativistic core potentials, and lighter ones no relativity.", "search": "The learned potential OrbMol-v2 searched each molecule's shapes, conformers and spins. It sought the path from random guesses with the bonds half made, and by drawing the free molecules together, and followed each saddle down on both sides. Isomers of one complex are taken to interconvert freely.", "structures": "The lowest few forms of each molecule and the lowest path's saddles were relaxed in ωB97X-D3(BJ), in def2-TZVP with def2-SVP on C and H. So were that path's intermediates, and the reactants' complex and the deepest one where the potential binds them by over 34 kJ/mol, in one whole spin. That functional also gave the harmonic vibrations (by finite differences), the dipoles, the Mayer bond orders and the Hirshfeld charges, whose free atoms are spherical, spin-restricted Hartree–Fock ones.", "energies": "Single points on those structures in def2-TZVPD, with no counterpoise correction. ωB97M-V is the main method, and each molecule has the spin that is lowest in it. Open shells are unrestricted, and so is a singlet saddle, pair's complex or molecule with a partly filled d shell, where ωB97X-D3(BJ) finds that lower. Those states were tested for stability only in that functional, from which the others start. The d⁰ molecules of Cr, Ru and Os were tested too, unless a doubt says otherwise, but are taken as open shells only where all four functionals prefer that by 8 kJ/mol or more, since exact exchange favours it. Other singlet molecules are restricted and untested. r²SCAN has no exact exchange, and usually puts barriers too low. Spin–orbit coupling is left out, but for the levels of free O, OH and halogen atoms, which are from separate first-order PBE0 runs in our DFT code.", "CCSD(T)": "On restricted Hartree–Fock orbitals with a frozen core, in def2-TZVPP, plus MP2's change on going to def2-QZVPP. It isn't extrapolated to a complete basis. Transition metals' outer s and p shells, and the d shells of Ga to Br and In to I, are correlated in these valence bases with no counterpoise correction, which overbinds their saddles and complexes (by up to 26 kJ/mol, or 39%, in a few tests in MP2).", "thermal_terms": "Ideal gases at 1 bar, of rigid rotors with unscaled harmonic vibrations, each in one conformer. The entropy of modes under about 100 cm⁻¹ is damped by Grimme's formula. All the methods share these terms.", "rates": "Transition-state theory from the free reactants over each saddle, with Eckart's tunnelling. That is in series with their meeting, as hard spheres 5 Å across, and with the products' parting, by detailed balance with such a meeting (or for a single product, with its falling apart at kT/h). They're forward rates, in the limit of high pressure, with any complex in a steady state. An error of 10 kJ/mol changes one eightfold at 300 °C. The shared entropies' error can be tenfold too, and isn't in the spread."}, "known_errors": ["Against measurements on small molecules, ωB97M-V missed three of our five marks. Its reaction enthalpies are off by 7 kJ/mol on average (8%) in 27 cases with no transition metal, which passed, and by 20 (24%) in 14 with one, which missed. Its 16 rates of abstraction are off threefold on average, which passed. Its 12 other rates are off twentyfold, and their changes between like cases by 106%, which missed. The worst are its only two of transition metals: Ti(NMe2)4 with NH3 is ten million times too slow, for no known reason, and Fe(CO)4 with H2, which changes spin, 20,000 times too fast. Its 20 activation energies are off by 7 kJ/mol (42%), which missed. In that order CCSD(T), which lacks that Ti case, is off by 6%, 16%, elevenfold, eightfold and 21%. Four more cases have no calculated rate. Nearly all the rates are of silanes and germanes, and none is of Mo, W, Ru, Rh or Ir, nor of an exchange between centres, a silylation, an addition to an oxo or a transfer of O.", "In 47 random cases with a rate, most of them small, a separate search from other random starts gave one over ten times higher in 1 (2%), by 300,000 times, and over ten times lower in 2.", "DFT refines only the potential's lowest saddle for a stage, unless that fails. "], "molecules": {"SiH(CH3)3": {"spin": "singlet", "reacting_bonds": ["C–H 1.10 Å, order 0.93"], "charges_e": ["C -0.24"], "dipole_D": 0.64, "symmetry_number": 3}, "Cl": {"spin": "doublet", "dipole_D": 0.0, "symmetry_number": 1}, "SiH(CH2)(CH3)2": {"spin": "doublet", "dipole_D": 0.62, "symmetry_number": 1}, "HCl": {"spin": "singlet", "reacting_bonds": ["Cl–H 1.28 Å, order 0.99"], "charges_e": ["Cl -0.13"], "dipole_D": 1.26, "symmetry_number": 1}}, "reaction_enthalpy_at_298_K_kJ_mol": {"ωB97M-V": -7.1, "PW6B95-D3(BJ)": -7.2, "PBE0-D3(BJ)": -11.8, "r²SCAN-D4": -23.0, "CCSD(T)": -5.3, "range": "17.7 kJ/mol, 163% of their mean size", "signs": "agree"}, "of_which_zero_point_kJ_mol": -18.4, "reaction_entropy_at_298_K_J_mol_K": 40.0, "ωB97M-V_reaction_free_energy_at_1_bar_kJ_mol": {"100 °C": -21.9, "200 °C": -25.8, "300 °C": -29.7, "400 °C": -33.6}, "paths": [{"whole_spin": "doublet", "tries": 184, "path": "The lowest found. A lower one may exist.", "stages": [{"saddle_between": "the reactants' complex and the products' complex, by descents on the potential, whose saddle is like this one", "imaginary_mode_cm-1": "1027i", "enthalpy_over_the_free_reactants_at_298_K_kJ_mol": {"ωB97M-V": -13.4, "PW6B95-D3(BJ)": -23.7, "PBE0-D3(BJ)": -33.9, "r²SCAN-D4": -46.4, "CCSD(T)": -7.2, "range": "39.2 kJ/mol, 157% of their mean size", "signs": "agree"}, "of_which_zero_point_kJ_mol": -18.2, "entropy_at_298_K_J_mol_K": -108.2, "parting": ["C–H 1.39 Å, order 0.41"], "forming": ["Cl–H 1.47 Å, order 0.60"], "charge_on_the_first_reactants_atoms_e": 0.19, "spin_on_them": 0.65, "structure_Å": "C 0.00 0.00 0.00; H -0.55 -0.74 -0.60; H -0.24 1.16 -0.73; H -0.51 0.24 0.94; Si 1.88 0.01 -0.06; H 2.31 -1.20 0.71; C 2.44 -0.12 -1.83; H 2.07 0.74 -2.41; H 3.54 -0.14 -1.89; H 2.06 -1.04 -2.30; C 2.51 1.55 0.77; H 3.61 1.57 0.77; H 2.15 2.45 0.23; H 2.17 1.62 1.82; Cl -0.53 2.38 -1.50"}]}], "rates": {"°C": [100, 200, 300, 400], "log10_rate_constant_cm3_per_molecule_and_s": {"ωB97M-V": [-10.3, -10.5, -10.7, -10.7], "PW6B95-D3(BJ)": [-9.5, -9.6, -9.8, -10.0], "PBE0-D3(BJ)": [-9.4, -9.3, -9.4, -9.5], "r²SCAN-D4": [-9.3, -9.3, -9.3, -9.3], "CCSD(T)": [-11.1, -11.2, -11.2, -11.2], "range": [1.8, 1.9, 1.9, 1.9]}, "ωB97M-V_log10_chance_per_collision": [-1.0, -1.2, -1.4, -1.5], "ωB97M-V_limited_at_300_°C_by": "a saddle", "ωB97M-V_tunnelling_factor_at_the_highest_saddle": [1.0, 1.0, 1.0, 1.0]}, "run_times": ["search over shapes, conformers and spins, with the learned potential OrbMol-v2, 3 runs (2 to 14 atoms): 10 to 17 s each on 4 vCPUs (AMD EPYC, Intel Xeon).", "ωB97X-D3(BJ) relaxations and vibrations, and single points in four functionals, in PySCF, 4 runs (1 to 14 atoms): 4 to 467 s each on 4 vCPUs (AMD EPYC).", "search for a reaction's path, with the learned potential OrbMol-v2, 2 runs (15 atoms): 257 to 320 s each on 16 vCPUs (AMD EPYC).", "ωB97X-D3(BJ) saddle search and vibrations, and single points in four functionals, in PySCF (15 atoms): 361 s on 8 vCPUs (AMD EPYC).", "ωB97X-D3(BJ) relaxation of a complex, in PySCF (15 atoms): 104 s on 8 vCPUs (AMD EPYC).", "CCSD(T) in a triple-zeta basis, and MP2 in that and a quadruple-zeta one, in PySCF, 2 runs (13 to 15 atoms): 1,046 to 2,737 s each on 16 vCPUs (AMD EPYC).", "CCSD(T) in a triple-zeta basis, and MP2 in that and a quadruple-zeta one, in PySCF (14 atoms): 525 s on 8 vCPUs (Intel Xeon).", "CCSD(T) in a triple-zeta basis, and MP2 in that and a quadruple-zeta one, in PySCF, 2 runs (1 to 2 atoms): 4 s each on 4 vCPUs (AMD EPYC)."]}